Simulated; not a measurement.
{"formula": "Fr3Ag2F9", "space_group": "P-3m1", "property": "band gap", "method": {"name": "HSE06, without phonons or spin–orbit coupling, but for the values that name the coupling", "program": "dft", "known_error": "We have no test on such magnets, and in our tests on 44 magnetic insulators of 3d metals HSE06 missed the measured gap by 0.7 eV on average."}, "notes": ["That is with the moments along c, and is only an estimate, since a magnet's band edges may be other states in the two methods.", "The remaining notes are on the crystal's structure and ground state.", "Nearly all the compounds of Fr from which the hull is built are copies of like elements' compounds, so a missing competing phase is likelier than usual.", "r²SCAN can choose the wrong magnetic order, or give one to a crystal that really has none."], "structure": {"cell": {"a": 6.365, "c": 8.059}, "sites": [["Fr", "1a", 0, 0, 0], ["Fr", "2d", "1/3", "2/3", 0.3614], ["Ag", "2d", "1/3", "2/3", 0.8578], ["F", "3e", 0.5, 0, 0], ["F", "6i", 0.1845, 0.8155, 0.709]], "relaxed_in": "r²SCAN", "starting_structure": "a guess, made by putting other elements into another crystal's structure, with its cell estimated from like compounds, by learned potentials and a fit to DFT's volumes"}, "values": {"band_gap_eV": 2.91, "gap_type": "direct", "valence_top_at": "L", "conduction_bottom_at": "L", "least_direct_gap_eV": 2.91, "band_gap_with_spin_orbit_eV": 2.89, "sizes_of_the_largest_moments_within_atomic_spheres_μB": {"Ag": 0.88, "F": 0.25}}, "ground_state": {"method": "r²SCAN", "program": "dft", "energy_above_hull_meV_per_atom": 25, "band_gap_eV": 1.34, "band_gap_with_spin_orbit_eV": 1.32, "magnetic_order": "antiferromagnetic"}, "notes_on_the_results": {"notes": ["The valence bands are as high at K, to within 0.01 eV.", "The gap with spin–orbit coupling is HSE06's, less the 0.02 eV that the coupling takes from the gap in r²SCAN on this structure."]}, "run_times": {"this_property": ["HSE06 single point with band energies (14 atoms, 36 k-points, bands at 4 k-points, spin-polarised): 62 s on 32 vCPUs (Intel Xeon)."]}}